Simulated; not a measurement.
{"formula": "Rb2LiPCl6", "space_group": "Fm-3m", "property": "relaxed structure and formation energy", "method": {"name": "r²SCAN+rVV10", "program": "dft"}, "notes": ["A learned potential took the relaxation's first steps, and DFT finished it. No distortion of lower symmetry was looked for, except any that an order of spins or orbitals brings, so the crystal may be unstable against one.", "The hull is built from a list of measured and predicted phases of these elements, in the same method. Most of those were relaxed by a learned potential and then loosely by DFT, which in a few left the potential's cell as it was.", "The formation energy is relative to bcc Rb, bcc Li, black P (measured enthalpies usually start from red P or else from white P, which lies higher) and Cl₂ molecules.", "Our list of phases has no other structure of this formula, so none was compared.", "The gap of a halide in r²SCAN+rVV10 is typically 25 to 35% too narrow, by our tests."], "structure": {"cell": {"a": 9.898}, "sites": [["Rb", "8c", 0.25, 0.25, 0.25], ["Li", "4a", 0, 0, 0], ["P", "4b", 0.5, 0.5, 0.5], ["Cl", "24e", 0.2564, 0, 0]], "relaxed_in": "r²SCAN+rVV10", "before_relaxation": {"source": "a guess, made by putting other elements into a known structure and scaling its cell", "space_group": "Fm-3m", "cell": {"a": 10.13}, "sites": [["Rb", "8c", 0.25, 0.25, 0.25], ["Li", "4a", 0, 0, 0], ["P", "4b", 0.5, 0.5, 0.5], ["Cl", "24e", 0.2455, 0, 0]]}}, "values": {"formation_energy_eV_per_atom": -1.642, "energy_above_hull_meV_per_atom": 48, "cohesive_energy_eV_per_atom": 3.11, "band_gap_eV": 2.69, "gap_is_direct": false, "least_direct_gap_eV": 3.14, "density_g_per_cm3": 2.89, "volume_Å3_per_atom": 24.24, "magnetic_order": "none", "dimensions_of_bonding": 3, "is_polar": false, "nearest_neighbours_Å": {"P–Cl": 2.41, "Li–Cl": 2.54, "Rb–Cl": 3.5}, "neighbours": {"Rb": "12 Cl at 3.50 Å [RbCl₁₂ cuboctahedron]", "Li": "6 Cl at 2.54 Å [LiCl₆ octahedron]", "P": "6 Cl at 2.41 Å", "Cl": "1 P at 2.41 Å, 1 Li at 2.54 Å and 4 Rb at 3.50 Å"}, "lowest_mixture_of_other_formulas": [{"formula": "Rb2LiCl3", "space_group": "Pnma", "share_of_atoms": 0.6, "formation_energy_eV_per_atom": -2.233, "structure_is_by_analogy": true}, {"formula": "PCl3", "space_group": "P2_12_12_1", "share_of_atoms": 0.4, "formation_energy_eV_per_atom": -0.875, "structure_is_by_analogy": true}], "energy_above_that_mixture_meV_per_atom": 48}, "notes_on_the_results": {"notes": ["Through its 6 Cl, Li shares corners with 6 P. Through its 6 Cl, P shares corners with 6 Li. That count leaves out Rb.", "No moments survive from a start with parallel spins.", "The band gap is indirect, from X to L. The least direct gap lies at L."], "on_the_method": {"known_error": "On compounds with a large volume per atom in our tests, it missed measured formation enthalpies by 0.06 eV per atom and volumes by 1.7% on average. Its competing phases and elements may have used any of our builds. Put on one zero, their energies agreed within 0.13 meV per atom in nine of ten, but about one magnetic run in fifty ended in another state."}}, "run_times": {"relaxation_and_ground_state": ["The learned potential PET-MAD, first guess at the structure, which DFT may not use (10 atoms): 12 s on 4 vCPUs (AMD EPYC).", "r²SCAN+rVV10 single point, 2 runs (10 atoms): 7 s (6×6×6 k-mesh) and 13 s (4×4×4 k-mesh, spin-polarised) on 4 vCPUs.", "r²SCAN+rVV10 relaxation (10 atoms, 4×4×4 k-mesh, 4 steps): 10 s on 4 vCPUs (Intel Xeon).", "r²SCAN+rVV10 single point with band energies, 2 runs (10 atoms, 4×4×4 k-mesh): 6 s (bands at 6 k-points) and 8 s (bands at 20 k-points) on 4 vCPUs (Intel Xeon).", "Together these used 3.7 vCPU-minutes."]}}